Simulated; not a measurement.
{"property": "how strain changes a point defect's energies", "host": "crystalline InGaZnO4 with Ga and Zn ordered", "formula": "InGaZnO4", "defect": "Sn on a site of Ga paired with an interstitial O", "symbol": "Sn_Ga–O_i", "method": "Plane-wave PAW DFT, in a supercell of 168 sites with one k-point away from Γ, Gaussian smearing of 0.01 eV and no symmetry, at 0 K and without vibrations, dispersion or spin–orbit coupling. Each charge starts from its own lowest site, structure and spin, which a search of many sites, rebonded shapes and random moves had found in r²SCAN and HSE06, without strain and with an older build. HSE06 relaxed the atoms to 0.005 eV/Å without strain, and to 0.01 at each strain of the series. DD-r²SCAN and r²SCAN each moved the atoms again, without strain. Each method has its own lattice and elastic constants, and its cutoff's middle is 510 eV in HSE06, 570 eV in DD-r²SCAN and 570 eV in r²SCAN. DD-r²SCAN is a dielectric-dependent global hybrid on r²SCAN, whose 24.7% of exact exchange is the inverse of r²SCAN's optical permittivity. Each relaxed cell was searched for lower electronic states. A strained one starts from the unstrained structure and magnetic order, so another form may come lower under strain. Dipoles come from the stress less the perfect supercell's, averaged over the defect's own symmetry. Charged formation energies have Kumagai and Oba's correction, with r²SCAN's static permittivity and its slope in the strain. Their dipoles take the band edge's own slope, in place of the program's estimated offset.", "known_error": "Against measurements, and as a share of their mean size, HSE06 missed the volumes of 12 dopants in Si, Ge, GaAs and diamond by 20% on average, the pressure shifts of 16 levels in Si, Ge, GaAs and InP by 19%, and the traceless dipoles of 6 defects in Si and diamond by 26%, with every clear sign right. Most of those levels' shifts are largely the band's own. No other host was checked, and so no oxide or nitride.", "definitions": "Strain and stress are positive in tension. The conventional cell's a lies along x and its b in the plane of x and y, and tensors are listed as xx, yy, zz, yz, xz and xy. The elastic dipole is minus the formation energy's slope in the strain, with the atoms' chemical potentials fixed. The relaxation volume is that energy's slope in the pressure, where 1 Å³ is 6.24 meV/GPa. It's the crystal's change of volume at a fixed number of sites. An atom's listed neighbours are only its nearest, and may leave out bonds that are over about a tenth longer. A charged defect's values depend on where its electrons go, and have the Fermi level tied to the valence band's top unless they name the conduction band. Where a strain splits either edge, dipoles and slopes take its mean, while the series takes the highest valence state and the lowest conduction one. Under biaxial strain the crystal is a film on the named plane with a free face, and under uniaxial stress a bar along the named direction with free sides, both by linear elasticity. The values hold only for the printed form and its copies under the host's symmetry. Any form on an unlike site or along an unlike bond wasn't strained, though it can lie close in energy and have slopes of the other sign.", "notes": ["By the search it can also take the charge +1, at which it wasn't strained."], "host_crystal": {"space_group": "P2/m", "a_b_c_Å": {"HSE06": [5.751, 3.292, 8.862], "DD-r²SCAN": [5.718, 3.272, 8.774], "r²SCAN": [5.758, 3.296, 8.828]}, "β_in_HSE06_degrees": 103.1, "volume_per_atom_Å3": {"HSE06": 11.67, "DD-r²SCAN": 11.42, "r²SCAN": 11.65}, "bulk_modulus_GPa": {"HSE06": 171, "DD-r²SCAN": 189, "r²SCAN": 176}, "elastic_constants_in_HSE06_GPa": {"C11": 278, "C12": 146, "C13": 133, "C15": 8, "C22": 283, "C23": 132, "C25": -10, "C33": 206, "C35": 2, "C44": 73, "C46": -11, "C55": 71, "C66": 66}, "band_gap_eV": {"HSE06": 3.03, "DD-r²SCAN": 4.2, "r²SCAN": 1.79}, "gap_under_pressure_meV_per_GPa": {"HSE06": 23.1, "DD-r²SCAN": 23.0, "r²SCAN": 19.7}, "dipole_to_add_per_unit_charge_for_the_conduction_band_in_HSE06_eV": [6.1, 8.3, 1.0, 0.0, 0.0, 0.0]}, "states": [{"charge": -1, "net_spin_μB": 0, "structure_in_HSE06": {"point_group_within_0.1_Å": "m", "in_words": "One Sn has 6 O at 1.92 to 2.17 Å, and lies 0.18 Å from a site of Ga, which in the perfect crystal has 5 neighbours at a mean 1.95 Å. One O lies between the sites, with 2 Zn at 1.87 to 1.88 Å and 1 Sn at 1.92 Å. The host's other largest moves are O by 0.55 Å, O by 0.45 Å, O by 0.41 Å and O by 0.37 Å.", "nearest_atoms_Å": ["O 0.93 0.00 0.22", "Sn -0.94 0.00 -0.22", "Zn 1.83 -1.60 -0.15", "Zn 1.83 1.60 -0.15", "O -2.95 0.01 -0.50", "O -0.36 1.94 -0.57", "O -0.37 -1.94 -0.58", "O -1.20 0.01 1.84", "O -1.10 0.01 -2.38", "O 3.18 0.00 -0.74", "O 4.70 0.02 -2.91"]}, "Bader_charges_and_volumes_in_HSE06": "Sn +2.57 e and 10.0 Å³; O -1.29 e and 11.0 Å³; the perfect host's Ga +1.99 e and 8.0 Å³; the perfect host's In +1.98 e and 11.6 Å³; the perfect host's O -1.33 e and 13.1 Å³; the perfect host's Zn +1.35 e and 9.8 Å³", "elastic_dipole_eV": {"HSE06": [22.8, 24.7, 15.1, 0.0, 1.1, 0.0], "DD-r²SCAN": [23.6, 25.8, 15.4, 0.0, 1.3, 0.0], "r²SCAN": [21.7, 23.7, 14.2, 0.0, 1.4, 0.0]}, "relaxation_volume_Å3": {"HSE06": 18.0, "DD-r²SCAN": 17.1, "r²SCAN": 17.1}, "relaxation_volume_with_the_Fermi_level_at_the_conduction_band_Å3": {"HSE06": 14.3, "DD-r²SCAN": 13.4, "r²SCAN": 13.9}, "slopes_of_the_formation_energy": {"meV_per_%_of_biaxial_strain": {"(0 0 1)": {"HSE06": -281, "DD-r²SCAN": -306, "r²SCAN": -281}}, "meV_per_%_of_strain_under_uniaxial_stress": {"[1 0 0]": {"HSE06": -81, "DD-r²SCAN": -82, "r²SCAN": -76}}}}], "agreement_of_the_methods": "Each of the defect's volumes and slopes has 3 methods. Of the 4 that aren't close to zero, they agree on every sign, and their range is a median 7% of the largest size.", "series_in_HSE06": {"hydrostatic_pressure": {"volume_change_%": [-1.5, 0.0, 1.5], "pressure_GPa": [2.68, 0.0, -2.45], "band_gap_eV": [3.092, 3.032, 2.974], "charge_-1": {"change_in_formation_energy_meV": [285, 0, -289], "mean_distance_from_Sn_to_its_5_nearest_O_Å": [2.022, 2.028, 2.034], "mean_distance_from_O_to_its_2_nearest_Zn_Å": [1.877, 1.872, 1.869]}}, "biaxial_strain_on_(0 0 1)": {"strain_%": [-2.0, -1.0, 0.0, 1.0, 2.0], "stress_GPa": [-5.47, -2.64, 0.0, 2.47, 4.77], "volume_change_per_unit_strain": 0.71, "band_gap_eV": [3.303, 3.166, 3.032, 2.904, 2.783], "rise_of_the_valence_top_beyond_its_mean_slope_meV": [0, 0, 0, -1, -5], "charge_-1": {"change_in_formation_energy_meV": [574, 286, 0, -282, -557], "mean_distance_from_Sn_to_its_5_nearest_O_Å": [2.024, 2.026, 2.028, 2.03, 2.032], "mean_distance_from_O_to_its_2_nearest_Zn_Å": [1.882, 1.875, 1.872, 1.873, 1.875]}}, "uniaxial_stress_along_[1 0 0]": {"strain_%": [-1.0, 0.0, 1.0], "stress_GPa": [-1.73, 0.0, 1.7], "volume_change_per_unit_strain": 0.24, "band_gap_eV": [3.063, 3.032, 3.002], "charge_-1": {"change_in_formation_energy_meV": [83, 0, -83], "mean_distance_from_Sn_to_its_5_nearest_O_Å": [2.028, 2.028, 2.029], "mean_distance_from_O_to_its_2_nearest_Zn_Å": [1.877, 1.872, 1.868]}}}, "run_times": ["HSE06 relaxation and search for lower states of the perfect supercell, in the DFT code (168 atoms): 39 s on one H100.", "HSE06 relaxation and search for lower states, in the DFT code (169 atoms): 34 s on one H200.", "HSE06 relaxations and searches for lower states under strain of the perfect supercell, in the DFT code, 3 runs (168 atoms): 62 to 110 s each on one H200.", "HSE06 relaxations and searches for lower states under strain, in the DFT code (169 atoms): 196 s on one H200.", "DD-r²SCAN relaxation and search for lower states of the perfect supercell, in the DFT code (168 atoms): 48 s on one H200.", "DD-r²SCAN relaxation and search for lower states, in the DFT code (169 atoms): 64 s on one H200.", "r²SCAN relaxation and search for lower states of the perfect supercell, in the DFT code (168 atoms): 88 s on 16 vCPUs (AMD EPYC).", "r²SCAN relaxation and search for lower states, in the DFT code (169 atoms): 158 s on 16 vCPUs (AMD EPYC)."]}